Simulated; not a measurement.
{"formula": "Ni4AlSi", "space_group": "Pmc2_1", "property": "orbital make-up of the electronic states", "method": {"name": "r²SCAN, with Löwdin's projections of the states", "program": "our DFT code", "known_error": "In our tests on 61 crystals, our DFT code and VASP agreed within 0.05 eV on a centre and 1 point on a share nine times in ten, but another choice of orbitals often changes a share by 10 to 60% of itself, and typically moves a centre by 0.1 eV, or by 0.3 for an early metal's d and 0.7 for a metal's p."}, "notes": ["Our DFT code projects the states on free atoms' orbitals, made orthogonal by Löwdin's method, and our own script averages over energy, so counts and shares are approximate.", "A shell's centre is the mean energy of the middle 80% of its filled states, over all its element's atoms, and its marks are the means around their 10% and 90% points. Its count includes its share of the bonds, so a formally empty shell has one too.", "Energies are from the Fermi level, and states are counted down to −12 eV, or −17 for Al 3p and Si 3p. A shell may have gaps between its marks, so its centre is a mean and needn't be a level. Weight in a distant band can pull a mark far out, and the centre too.", "Densities of states are of both spins, and are converged to about 5%, except beside narrow peaks and in dips. Those at the Fermi level are averaged over about 0.1 eV, so beside a steep edge they take in its tail.", "The rest of the states lies in shells that aren't named, such as most elements' outer s, or in no orbital, as between the atoms. Most metals' empty p shells aren't projected on, so their neighbours' counts and shares take in part of that weight."], "structure": {"cell": {"a": 3.72, "b": 7.182, "c": 4.893}, "sites": [["Ni", "2a", 0, 0.0333, 0], ["Ni", "2a", 0, 0.3057, 0.3776], ["Ni", "2b", 0.5, 0.172, 0.7027], ["Ni", "2b", 0.5, 0.4757, 0.1176], ["Al", "2a", 0, 0.3586, 0.8604], ["Si", "2b", 0.5, 0.1511, 0.228]], "relaxed_in": "r²SCAN", "starting_structure": "a guess, made by putting other elements into another crystal's structure, and relaxing or resizing it with learned potentials"}, "values": {"filled_shells": {"Ni 3d": {"electrons_per_atom": 8.9, "centre_eV": -2.2, "lower_mark_eV": -4.2, "upper_mark_eV": -0.8}, "Al 3p": {"electrons_per_atom": 2.5, "centre_eV": -4.35, "lower_mark_eV": -8.5, "upper_mark_eV": -1.4}, "Si 3p": {"electrons_per_atom": 3.0, "centre_eV": -4.94, "lower_mark_eV": -7.8, "upper_mark_eV": -1.9}}, "states_at_the_fermi_level_per_eV_per_atom": 0.34, "mean_states_per_eV_per_atom_in_ranges_from_the_fermi_level": {"−1.5 to 0 eV": 1.33, "−0.3 to 0 eV": 0.61, "0 to 0.3 eV": 0.26, "0 to 1.5 eV": 0.32}, "shares_at_the_fermi_level_percent": {"Ni 3d": 74, "Al 3p": 9, "Si 3p": 9, "the rest": 8}, "states_at_the_fermi_level_per_eV_per_atom_of_its_element": {"Ni 3d": 0.38, "Al 3p": 0.18, "Si 3p": 0.18}}, "ground_state": {"method": "r²SCAN", "program": "our DFT code", "energy_above_hull_meV_per_atom": 0, "magnetic_order": "none"}, "notes_on_the_results": {"notes": ["Within 1.5 eV of the Fermi level the density of states, per eV and atom and averaged over about 0.1 eV, is highest (2.71) at −1.45 eV. Within 1.5 eV of the Fermi level it is lowest (0.24) at +1.35 eV."]}, "run_times": {"this_property": ["Our DFT code, r²SCAN single point with density of states (12 atoms, 350 k-points, 2,268-point k-mesh for the density of states): 57 s on 16 vCPUs (AMD EPYC)."]}}